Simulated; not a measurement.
{"material": "P6₃/mmc Ti(10-10) on P2/c GdTaO₄(010)", "family": "metals on semiconductors and insulators", "design": {"substrate": "GdTaO4", "film": "Ti", "fit": 1}, "method": "One abrupt interface between two stoichiometric slabs in vacuum, at 0 K, with the film strained to the substrate. Indices are on the axes of each space group's standard setting. Each crystal was relaxed beforehand in r²SCAN+rVV10 in VASP. The learned potential PET-MAD ranked its faces and endings, and with D3 chose the arrangement, and but for magnetic metals and some other magnets set the film's thinning and inner displacements and each slab's far face, which DFT holds as they are. r²SCAN+rVV10 in our DFT code (PAW, 480 eV, dipole correction) relaxed up to 6 Å on each side of the interface, and the same atoms of each slab alone, for up to three pairs of endings. The values are those of the pair with the highest work of separation less the cost of its two cuts, which is the potential's less what the bare slabs gain in DFT. Band edges are those of the unstrained bulk crystals in HSE06, plus any spin–orbit shift from r²SCAN in VASP, lined up by the atoms' potentials in each slab's middle, and followed to the interface along any field there.", "check_against_measurements": {"summary": "The barriers were compared with published measurements on 249 pairs, whatever face was measured and with a pair's two barriers related by its measured gap, and were 0.45 eV off for electrons and 0.53 for holes (root mean square), with the largest misses on wide gaps. Their differences between two substrates under one metal beat predicting none, though for electrons only narrowly without the gaps of over 5 eV, but those between two metals on one substrate didn't: they were 0.44 eV off against 0.38, though 70% of those measured at 0.2 eV or more had the right sign. The works were compared with those of 62 pairs, mostly from liquid drops on ceramics or glass and then raised by 28% (the median by which the solid metals' calculated surface energies exceed their liquids' measured surface tensions), and were 0.76 J/m² too high on average, most of all on nitrides, SiC and diamond, and their differences were worse than predicting none (1.04 against 0.54 J/m²). The dipole is unchecked. Where two metals' barriers were calculated to differ by 0.65 eV or more, the measured difference was typically a third of that, so a ranking of metals is the calculation's, and may not hold in real contacts. The 25 electron barriers that were calculated at 0.6 eV or less, with 1.5 eV or more for holes, were 0.5 eV too low on average. About a fifth of the library was added after this comparison: most of its magnets, ordered alloys and semimetals, every crystal of over 24 atoms, and those with Pr, Nd or a noble gas. Eleven electron barriers with those metals, seven of them Cr's, were then 0.77 eV off, or 0.43 without Cr on BN, which was 2.2 eV too low. Three more were stopped unfinished.", "properties": {"electron barrier": {"bar": "missed, with an error in a change of substrate of 0.63 eV, against a bar of 0.40 and 1.31 for predicting no change", "least_change_taken_as_resolved": "0.65 eV"}, "hole barrier": {"bar": "missed, with an error in a change of substrate of 0.80 eV, against a bar of 0.40 and 1.71 for predicting no change", "least_change_taken_as_resolved": "0.8 eV"}}, "failed": {"a barrier's change between two metals on one substrate": "an error of 0.44 eV, against a bar of 0.40 and 0.38 for predicting no change", "work of separation": "an error in a change of 1.04 J/m², against a bar of 0.45 and 0.54 for predicting no change"}}, "known_limit": "Against measurements of liquid metals on crystals with a gap, this method's works of separation did worse than predicting no change. They are those of ideal, clean faces, and can be many times the measured ones, above all on diamond, SiC and nitrides. Where our DFT code holds a lanthanide's 4f shell in the core, it uses pslibrary's PAW files with an added f projector. That projector was set by agreement with VASP, so a repeat in VASP isn't wholly independent.", "warnings": ["The 4f electrons of Gd are held in the core, as for a trivalent atom, by pslibrary's PAW files with an added f projector that was set by agreement with VASP.", "Nothing tests how far the two crystals would react in time, or whether this interface could be grown. Other faces, endings or oxygen contents can give very different values."], "caution": "Some of these results are doubtful; see the notes after them.", "substrate": {"formula": "GdTaO4", "space_group": "P2/c", "lattice_lengths_A": [5.141, 5.462, 5.326], "face": "(010)", "cells_in_the_ending": 1, "outer_planes_before_relaxing": "O₂, Gd at 0.8 Å, Ta at 1.2 Å, O₂ at 1.9 Å", "on_the_relaxed_bare_face": "each element's outermost atom lies at a depth of 0.0 Å for O, 0.9 Å for Gd and 1.1 Å for Ta", "hse06_gap_eV": 5.6, "r2scan_rvv10_gap_without_spin_orbit_coupling_eV": 4.54, "spin_orbit_coupling_included": true, "bare_ionisation_energy_eV": 8.5, "bare_electron_affinity_eV": 2.9}, "film": {"formula": "Ti", "space_group": "P6_3/mmc", "lattice_lengths_A": [2.93, 2.93, 4.638], "face": "(10-10)", "cells_in_the_ending": 1, "outer_planes_before_relaxing": "Ti, Ti at 0.8 Å, Ti at 2.5 Å", "note": "The lattice lengths are the unstrained crystal's, and the bare levels the strained film's.", "bare_work_function_eV": 3.95}, "fit": "4 cells of Ti(10-10) on 2 of GdTaO₄(010), with [1-213] along [001], in 54.4 Å² and 136 atoms; the film is strained by +3.8% and −3.6% in the plane and −0.7% along its normal", "values": {"electron_barrier_eV": 1.33, "hole_barrier_eV": 4.27, "work_of_separation_J_per_m2": 2.19, "shortest_distance_across_A": 2.01, "interface_dipole_eV": -0.27}, "standard_errors": {}, "definitions": {"electron_barrier_eV": "The substrate's conduction edge less the Fermi level.", "hole_barrier_eV": "The Fermi level less the substrate's valence edge.", "work_of_separation_J_per_m2": "The energy to part the interface into two relaxed slabs, with the film still strained.", "shortest_distance_across_A": "The shortest distance between an atom of the substrate and one of the film.", "interface_dipole_eV": "How far joining raises the film's levels against the substrate's, from where a common vacuum level puts them."}, "search": ["the learned potential PET-MAD, with D3's dispersion, relaxed 32 placings, and has a work of separation of 2.44 J/m² for this one", "GdTaO₄ ends, before relaxing and in one cell of its face, in O₂, Gd at 0.8 Å, Ta at 1.2 Å, O₂ at 1.9 Å", "Ti ends, before relaxing and in one cell of its face, in Ti, Ti at 0.8 Å, Ti at 2.5 Å", "the potential has no spin, and was given Y in place of Gd"], "other_endings": [], "bonding": "shortest distance across 2.01 Å (Ti–O, the film's atom first); contacts within 1.17 times their covalent radii and 0.7 Å of both atoms' shortest: Ti–O 22.1 per nm² at 2.01–2.23 Å, Ti–Ta 1.8 per nm² at 2.68 Å", "structure": {"cell_A": [[0.619, 5.29, 0.0], [-10.282, 0.0, 0.0], [0.0, 0.0, 46.08]], "symbols": "O O Gd Ta O O O O Ta Gd O O O O Gd Ta O O O O Ta Gd O O O O Gd Ta O O O O Ta Gd O O O O Gd Ta O O O O Ta Gd O O O O Gd Ta O O O O Ta Gd O O O O Gd Ta O O O O Ta Gd O O O O Gd Ta O O O O Ta Gd O O O O Gd Ta O O O O Ta Gd O O Ti Ti Ti Ti Ti Ti Ti Ti Ti Ti Ti Ti Ti Ti Ti Ti Ti Ti Ti Ti Ti Ti Ti Ti Ti Ti Ti Ti Ti Ti Ti Ti Ti Ti Ti Ti Ti Ti Ti Ti", "substrate_atoms": 96, "positions_from_the_learned_potential_A": [[-3.09, 5.06, 6.81], [-1.12, 2.88, 6.81], [-4.99, 1.32, 7.77], [-2.11, 3.97, 7.91], [-3.48, 2.73, 8.65], [-0.73, 5.21, 8.66], [-1.09, 2.58, 9.46], [-3.75, 0.06, 9.46], [-2.42, 1.32, 10.15], [-4.68, 3.97, 10.5], [-1.23, 0.51, 11.33], [-3.6, 2.14, 11.33], [-3.29, 4.75, 12.22], [-0.92, 3.18, 12.22], [-4.99, 1.32, 13.05], [-2.11, 3.97, 13.44], [-3.44, 2.69, 14.16], [-0.77, 5.24, 14.16], [-1.08, 2.6, 14.83], [-3.75, 0.04, 14.83], [-2.42, 1.32, 15.55], [-4.68, 3.97, 15.95], [-1.23, 0.54, 16.77], [-3.6, 2.1, 16.77], [-3.29, 4.75, 17.69], [-0.92, 3.18, 17.69], [-4.99, 1.32, 18.51], [-2.11, 3.97, 18.91], [-3.44, 2.69, 19.62], [-0.77, 5.24, 19.62], [-1.08, 2.6, 20.3], [-3.75, 0.04, 20.3], [-2.42, 1.32, 21.01], [-4.68, 3.97, 21.41], [-1.23, 0.54, 22.23], [-3.6, 2.1, 22.23], [-3.28, 4.71, 23.09], [-0.88, 3.2, 23.13], [-4.96, 1.32, 23.89], [-2.12, 3.94, 24.31], [-3.38, 2.65, 25.1], [-0.77, 5.19, 25.15], [-1.02, 2.44, 25.65], [-3.82, 0.06, 25.58], [-2.36, 1.22, 26.5], [-4.67, 4.0, 26.49], [-1.76, 4.75, 27.75], [-3.9, 1.88, 27.61], [-8.23, 5.06, 6.81], [-6.27, 2.88, 6.81], [0.15, 1.32, 7.77], [-7.25, 3.97, 7.91], [-8.62, 2.73, 8.65], [-5.88, 5.21, 8.66], [-6.23, 2.58, 9.46], [-8.89, 0.06, 9.46], [-7.56, 1.32, 10.15], [0.46, 3.97, 10.5], [-6.38, 0.51, 11.33], [-8.74, 2.14, 11.33], [-8.43, 4.75, 12.22], [-6.07, 3.18, 12.22], [-10.13, 1.32, 13.05], [-7.25, 3.97, 13.44], [-8.58, 2.69, 14.16], [-5.91, 5.24, 14.16], [-6.22, 2.6, 14.83], [-8.89, 0.04, 14.83], [-7.56, 1.32, 15.55], [0.46, 3.97, 15.95], [-6.38, 0.54, 16.77], [-8.74, 2.1, 16.77], [-8.43, 4.75, 17.69], [-6.07, 3.18, 17.69], [-10.13, 1.32, 18.51], [-7.25, 3.97, 18.91], [-8.58, 2.69, 19.62], [-5.91, 5.24, 19.62], [-6.22, 2.6, 20.3], [-8.89, 0.04, 20.3], [-7.56, 1.32, 21.01], [0.46, 3.97, 21.41], [-6.38, 0.54, 22.23], [-8.74, 2.1, 22.23], [-8.47, 4.74, 23.17], [-6.04, 3.23, 23.16], [0.12, 1.32, 23.91], [-7.25, 4.0, 24.33], [-8.55, 2.65, 25.09], [-6.59, 0.05, 25.05], [-6.15, 2.6, 25.69], [-8.3, 5.28, 25.83], [-7.57, 1.42, 26.46], [0.42, 3.85, 26.59], [-6.49, 0.23, 27.75], [-9.09, 1.93, 27.78], [-0.49, 1.9, 39.27], [-8.36, 0.58, 38.53], [-9.41, 2.57, 36.87], [-6.99, 1.25, 36.14], [-0.48, 1.91, 34.39], [-8.34, 0.59, 33.63], [-9.44, 2.68, 31.81], [-6.97, 1.27, 31.21], [-0.37, 1.86, 29.16], [-8.27, 0.34, 28.84], [-3.22, 0.58, 39.27], [-0.18, 4.55, 38.53], [-1.85, 1.25, 36.87], [-9.1, 5.22, 36.14], [-3.2, 0.58, 34.39], [-0.17, 4.55, 33.63], [-1.8, 1.15, 31.74], [-9.54, 0.07, 31.22], [-3.26, 0.63, 29.27], [-0.32, 4.69, 29.29], [-5.32, 4.55, 39.27], [-2.91, 3.22, 38.53], [-3.95, 5.21, 36.87], [-1.54, 3.89, 36.14], [-5.31, 4.55, 34.39], [-2.89, 3.23, 33.63], [-3.97, 5.2, 31.94], [-1.75, 3.78, 31.18], [-5.21, 4.54, 29.48], [-2.73, 3.22, 28.71], [-8.05, 3.22, 39.27], [-5.63, 1.9, 38.53], [-6.68, 3.89, 36.87], [-4.27, 2.57, 36.14], [-8.03, 3.23, 34.39], [-5.62, 1.91, 33.63], [-6.71, 3.89, 31.81], [-4.28, 2.53, 31.22], [-8.1, 3.02, 29.33], [-5.59, 1.87, 28.73]], "relaxed_positions_A": [[-3.09, 5.06, 6.81], [-1.12, 2.88, 6.81], [-4.99, 1.32, 7.77], [-2.11, 3.97, 7.91], [-3.48, 2.73, 8.65], [-0.73, 5.21, 8.66], [-1.09, 2.58, 9.46], [-3.75, 0.06, 9.46], [-2.42, 1.32, 10.15], [-4.68, 3.97, 10.5], [-1.23, 0.51, 11.33], [-3.6, 2.14, 11.33], [-3.29, 4.75, 12.22], [-0.92, 3.18, 12.22], [-4.99, 1.32, 13.05], [-2.11, 3.97, 13.44], [-3.44, 2.69, 14.16], [-0.77, 5.24, 14.16], [-1.08, 2.6, 14.83], [-3.75, 0.04, 14.83], [-2.42, 1.32, 15.55], [-4.68, 3.97, 15.95], [-1.23, 0.54, 16.77], [-3.6, 2.1, 16.77], [-3.29, 4.75, 17.69], [-0.92, 3.18, 17.69], [-4.99, 1.32, 18.51], [-2.11, 3.97, 18.91], [-3.44, 2.69, 19.62], [-0.77, 5.24, 19.62], [-1.08, 2.6, 20.3], [-3.75, 0.04, 20.3], [-2.42, 1.32, 21.01], [-4.68, 3.97, 21.41], [-1.23, 0.54, 22.23], [-3.6, 2.1, 22.23], [-3.28, 4.7, 23.13], [-0.9, 3.21, 23.16], [-4.95, 1.32, 23.97], [-2.13, 3.94, 24.39], [-3.38, 2.64, 25.15], [-0.79, 5.19, 25.17], [-1.02, 2.44, 25.7], [-3.81, 0.06, 25.64], [-2.34, 1.19, 26.63], [-4.69, 4.0, 26.59], [-1.89, 4.77, 27.83], [-3.9, 1.86, 27.73], [-8.23, 5.06, 6.81], [-6.27, 2.88, 6.81], [0.15, 1.32, 7.77], [-7.25, 3.97, 7.91], [-8.62, 2.73, 8.65], [-5.88, 5.21, 8.66], [-6.23, 2.58, 9.46], [-8.89, 0.06, 9.46], [-7.56, 1.32, 10.15], [0.46, 3.97, 10.5], [-6.38, 0.51, 11.33], [-8.74, 2.14, 11.33], [-8.43, 4.75, 12.22], [-6.07, 3.18, 12.22], [-10.13, 1.32, 13.05], [-7.25, 3.97, 13.44], [-8.58, 2.69, 14.16], [-5.91, 5.24, 14.16], [-6.22, 2.6, 14.83], [-8.89, 0.04, 14.83], [-7.56, 1.32, 15.55], [0.46, 3.97, 15.95], [-6.38, 0.54, 16.77], [-8.74, 2.1, 16.77], [-8.43, 4.75, 17.69], [-6.07, 3.18, 17.69], [-10.13, 1.32, 18.51], [-7.25, 3.97, 18.91], [-8.58, 2.69, 19.62], [-5.91, 5.24, 19.62], [-6.22, 2.6, 20.3], [-8.89, 0.04, 20.3], [-7.56, 1.32, 21.01], [0.46, 3.97, 21.41], [-6.38, 0.54, 22.23], [-8.74, 2.1, 22.23], [-8.44, 4.74, 23.15], [-6.05, 3.23, 23.16], [0.13, 1.31, 23.98], [-7.24, 4.0, 24.36], [-8.56, 2.7, 25.1], [-6.58, 0.03, 25.08], [-6.17, 2.6, 25.71], [-8.3, 5.35, 25.79], [-7.6, 1.41, 26.49], [0.43, 3.88, 26.64], [-6.53, 0.25, 27.8], [-9.08, 2.03, 27.84], [-0.46, 1.98, 39.4], [-8.32, 0.66, 38.65], [-9.37, 2.65, 36.99], [-6.96, 1.33, 36.27], [-0.44, 1.99, 34.52], [-8.31, 0.67, 33.76], [-9.39, 2.67, 31.93], [-6.89, 1.37, 31.3], [-0.37, 1.98, 29.2], [-8.25, 0.53, 28.94], [-3.18, 0.66, 39.4], [-0.15, 4.63, 38.65], [-1.81, 1.33, 36.99], [-9.06, 5.3, 36.27], [-3.17, 0.67, 34.52], [-0.13, 4.64, 33.76], [-1.8, 1.25, 31.8], [-9.58, 0.04, 31.27], [-3.46, 0.55, 29.48], [-0.41, 4.86, 29.23], [-5.29, 4.63, 39.4], [-2.87, 3.31, 38.65], [-3.92, 5.3, 36.99], [-1.51, 3.98, 36.27], [-5.27, 4.63, 34.52], [-2.86, 3.31, 33.76], [-3.93, 5.32, 32.06], [-1.61, 3.88, 31.29], [-5.39, 4.51, 29.52], [-2.72, 3.19, 28.79], [-8.01, 3.31, 39.4], [-5.6, 1.98, 38.65], [-6.64, 3.98, 36.99], [-4.23, 2.65, 36.27], [-8.0, 3.31, 34.52], [-5.58, 1.99, 33.76], [-6.69, 3.98, 32.0], [-4.23, 2.69, 31.34], [-8.1, 3.18, 29.46], [-5.58, 1.85, 28.84]], "largest_force_eV_per_A": 0.078}, "notes_on_the_results": {"warnings": ["The joined cell has rearranged, moving an atom of O in GdTaO₄ by 1.7 Å, and another search could end elsewhere."]}, "run_times": ["structure search with the learned potential PET-MAD and D3 (136 atoms): 205 s on 16 vCPUs (AMD EPYC).", "r²SCAN+rVV10 potentials and edges of a bulk crystal in our DFT code (12 atoms): 5 s on 16 vCPUs (AMD EPYC).", "HSE06 band edges of a bulk crystal in our DFT code (12 atoms): 31 s on 16 vCPUs (AMD EPYC).", "r²SCAN+rVV10 relaxation of a slab in our DFT code, 3 runs (96 to 136 atoms): 251 to 4,472 s each on 16 vCPUs (AMD EPYC, Intel Xeon).", "r²SCAN+rVV10 single point of a slab in our DFT code, 2 runs (96 to 136 atoms): 219 to 3,278 s each on 16 vCPUs (AMD EPYC, Intel Xeon).", "r²SCAN+rVV10 relaxation of a slab in our DFT code (40 atoms): 67 s on 16 vCPUs (Intel Xeon).", "r²SCAN+rVV10 single point of a slab in our DFT code (40 atoms): 170 s on 16 vCPUs (Intel Xeon)."]}